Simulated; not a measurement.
{"formula": "Sr6Bi2O11", "space_group": "P1", "property": "band gap", "method": {"name": "HSE06, without phonons or spin–orbit coupling, but for the values that name the coupling", "program": "dft", "known_error": "In our tests on 150 semiconductors to which it gave 1 to 4 eV, HSE06 missed the measured gap by 0.3 eV on average, and was up to about 1 eV too narrow in ionic ones."}, "notes": ["The change that spin–orbit coupling makes to the gap is from HSE06 made self-consistent with it.", "Coordinates of k are in the reciprocal axes of the conventional cell."], "values": {"band_gap_eV": 3.08, "gap_type": "indirect", "valence_top_at": "zone-boundary point k = (0, 0.5, 0)", "conduction_bottom_at": "Γ", "least_direct_gap_eV": 3.22, "least_direct_gap_at": "Γ", "band_gap_with_spin_orbit_eV": 3.11, "least_direct_gap_with_spin_orbit_eV": 3.25}, "structure": {"cell": {"a": 6.062, "b": 6.078, "c": 19.614, "alpha": 81.72, "beta": 82.38, "gamma": 60.26}, "sites": [["Sr", "1a", 0, 0, 0], ["Sr", "1a", 0.0226, 0.0851, 0.8166], ["Sr", "1a", 0.1755, 0.2592, 0.4023], ["Sr", "1a", 0.2254, 0.3612, 0.2188], ["Sr", "1a", 0.3082, 0.315, 0.0292], ["Sr", "1a", 0.3824, 0.4451, 0.6904], ["Sr", "1a", 0.4676, 0.5898, 0.5008], ["Sr", "1a", 0.5226, 0.6326, 0.3185], ["Sr", "1a", 0.6603, 0.7204, 0.9012], ["Sr", "1a", 0.6848, 0.801, 0.7186], ["Sr", "1a", 0.8238, 0.8909, 0.5278], ["Sr", "1a", 0.8713, 0.0465, 0.1902], ["Bi", "1a", 0.0212, 0.2485, 0.6094], ["Bi", "1a", 0.3383, 0.4038, 0.8598], ["Bi", "1a", 0.675, 0.6806, 0.1094], ["Bi", "1a", 0.8461, 0.9556, 0.3592], ["O", "1a", 0.0214, 0.6814, 0.1095], ["O", "1a", 0.0381, 0.526, 0.7933], ["O", "1a", 0.0817, 0.678, 0.9272], ["O", "1a", 0.0919, 0.0686, 0.295], ["O", "1a", 0.1524, 0.6894, 0.4186], ["O", "1a", 0.1639, 0.053, 0.5247], ["O", "1a", 0.1839, 0.4853, 0.5822], ["O", "1a", 0.2193, 0.1048, 0.6949], ["O", "1a", 0.231, 0.1444, 0.9131], ["O", "1a", 0.44, 0.6613, 0.8019], ["O", "1a", 0.4773, 0.8223, 0.0237], ["O", "1a", 0.5106, 0.0535, 0.1376], ["O", "1a", 0.5295, 0.212, 0.3041], ["O", "1a", 0.546, 0.5383, 0.1953], ["O", "1a", 0.5988, 0.1208, 0.7951], ["O", "1a", 0.6114, 0.8392, 0.4236], ["O", "1a", 0.6348, 0.2925, 0.9268], ["O", "1a", 0.6765, 0.5943, 0.6102], ["O", "1a", 0.7474, 0.2476, 0.4244], ["O", "1a", 0.7833, 0.0866, 0.635], ["O", "1a", 0.9076, 0.3078, 0.0813], ["O", "1a", 0.9231, 0.6827, 0.291]], "relaxed_in": "r²SCAN", "starting_structure": "a guess, made by putting other elements into another crystal's structure, and relaxing or resizing it with learned potentials"}, "ground_state": {"method": "r²SCAN", "program": "dft", "energy_above_hull_meV_per_atom": 0, "band_gap_eV": 2.06, "band_gap_with_spin_orbit_eV": 2.08, "magnetic_order": "none"}, "run_times": {"this_property": ["HSE06 single point with band energies (38 atoms, 16 k-points, bands at 2 k-points): 2.3 min on 32 vCPUs (AMD EPYC).", "HSE06 single point with band energies (38 atoms, 9 k-points, bands at 1 k-point): 65 s on 16 vCPUs (AMD EPYC).", "HSE06+SOC single point with band energies (38 atoms, 9 k-points, bands at 1 k-point): 12 min on 8 vCPUs (AMD EPYC).", "Together these used 3.2 vCPU-hours."]}}